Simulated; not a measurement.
{"material": "F-43m GaP(100) on I-4 ZnAl₂Se₄(100)", "family": "junctions of semiconductors and insulators", "design": {"substrate": "ZnAl2Se4", "film": "GaP", "fit": 1}, "method": "One abrupt interface between two stoichiometric slabs in vacuum, at 0 K, with the film strained to the substrate. Indices are on the axes of each space group's standard setting. Each crystal was relaxed beforehand in r²SCAN+rVV10 in VASP. The learned potential PET-MAD ranked its faces and endings, and with D3 chose the arrangement, and but for magnetic metals and some other magnets set the film's thinning and inner displacements and each slab's far face, which DFT holds as they are. r²SCAN+rVV10 in our DFT code (PAW, 480 eV, dipole correction) relaxed up to 6 Å on each side of the interface, and the same atoms of each slab alone, for up to three pairs of endings. The values are those of the pair with the highest work of separation less the cost of its two cuts, which is the potential's less what the bare slabs gain in DFT. Band edges are those of the unstrained bulk crystals in HSE06, plus any spin–orbit shift from r²SCAN in VASP, lined up by the atoms' potentials in each slab's middle, and followed to the interface along any field there.", "check_against_measurements": {"summary": "The valence offsets were compared with published measurements on 103 pairs, whatever face was measured, and the conduction offsets on 40, many of them derived from measured gaps. They were 0.91 and 0.93 eV off (root mean square). Half of the valence offsets were within 0.38 eV, but 19 missed by over 1 eV, and the worst by 3.9 eV. Sorted afterwards, those with a face that is said to be made neutral by a partly filled plane, or with a warning of a field, did no better than predicting no change, and those with a gap of over 6 eV were about 1.2 eV off. The work and the dipole are unchecked. About a fifth of the library was added after this comparison: most of its magnets, ordered alloys and semimetals, every crystal of over 24 atoms, and those with Pr, Nd or a noble gas.", "properties": {"valence offset": {"bar": "missed, with a mean error in a change of 0.92 eV, against a bar of 0.35 and 1.76 for predicting no change", "least_change_taken_as_resolved": "0.95 eV"}, "conduction offset": {"bar": "missed, with a mean error in a change of 0.70 eV, against a bar of 0.35 and 1.42 for predicting no change", "least_change_taken_as_resolved": "0.95 eV"}}}, "known_limit": "Our DFT code often warns that a k-mesh, which is shifted off Γ, lacks the crystal's symmetry. For 107 bulk crystals with that warning, the HSE06 gaps were within 0.1 eV of VASP's. Its effect on the slabs is untested.", "warnings": ["Nothing tests how far the two crystals would react in time, or whether this interface could be grown. Other faces, endings or oxygen contents can give very different values."], "caution": "Some of these results are doubtful; see the notes after them.", "substrate": {"formula": "ZnAl2Se4", "space_group": "I-4", "lattice_lengths_A": [5.543, 5.543, 10.852], "face": "(100)", "cells_in_the_ending": 1, "outer_planes_before_relaxing": "Se₂, ZnAl₂ at 1.5 Å, Se₄ at 2.8 Å (the cut goes through a plane of Se₄, and leaves it partly filled, with Se₂)", "on_the_relaxed_bare_face": "each element's outermost atom lies at a depth of 0.0 Å for Se, 1.3 Å for Al and 1.8 Å for Zn", "hse06_gap_eV": 3.23, "r2scan_rvv10_gap_without_spin_orbit_coupling_eV": 2.89, "spin_orbit_coupling_included": true, "bare_ionisation_energy_eV": 7.28, "bare_electron_affinity_eV": 4.05}, "film": {"formula": "GaP", "space_group": "F-43m", "lattice_lengths_A": [5.434, 5.434, 5.434], "face": "(100)", "cells_in_the_ending": 2, "outer_planes_before_relaxing": "P, Ga₂ at 1.4 Å, P₂ at 2.7 Å", "on_the_relaxed_bare_face": "each element's outermost atom lies at a depth of 0.0 Å for P and 1.7 Å for Ga", "note": "The lattice lengths are the unstrained crystal's, and the bare levels the strained film's.", "hse06_gap_eV": 2.21, "r2scan_rvv10_gap_without_spin_orbit_coupling_eV": 1.79, "spin_orbit_coupling_included": true, "bare_ionisation_energy_eV": 6.7, "bare_electron_affinity_eV": 4.48}, "fit": "4 cells of GaP(100) on 1 of ZnAl₂Se₄(100), with [010] along [010], in 60.2 Å² and 105 atoms; the film is strained by +2.0% and −0.2% in the plane and −0.8% along its normal", "values": {"valence_offset_eV": 0.6, "conduction_offset_eV": -0.42, "work_of_separation_J_per_m2": 2.27, "shortest_distance_across_A": 2.29, "interface_dipole_eV": 0.02, "alignment": "straddling (type I), with the lower conduction edge in GaP and the higher valence edge in GaP"}, "standard_errors": {}, "definitions": {"valence_offset_eV": "The film's valence edge less the substrate's.", "conduction_offset_eV": "The film's conduction edge less the substrate's.", "work_of_separation_J_per_m2": "The energy to part the interface into two relaxed slabs, with the film still strained.", "shortest_distance_across_A": "The shortest distance between an atom of the substrate and one of the film.", "interface_dipole_eV": "How far joining raises the film's levels against the substrate's, from where a common vacuum level puts them."}, "search": ["the learned potential PET-MAD, with D3's dispersion, relaxed 32 placings of 2 pairs of endings, and has a work of separation of 2.11 J/m² for this one", "ZnAl₂Se₄ ends, before relaxing and in one cell of its face, in Se₂, ZnAl₂ at 1.5 Å, Se₄ at 2.8 Å (the cut goes through a plane of Se₄, and leaves it partly filled, with Se₂)", "GaP(100) is made neutral by a partly filled outer plane, and ends, before relaxing and in 2 cells of its face, in P, Ga₂ at 1.4 Å, P₂ at 2.7 Å"], "other_endings": ["in the same DFT with GaP ending in Ga, P₂ at 1.4 Å, Ga₂ at 2.7 Å, which ranks 1.30 J/m² behind: valence offset +1.74 eV, conduction offset +0.72 eV, dipole −0.20 eV and work of separation 0.61 J/m², with a bare ionisation energy of 5.35 eV for GaP and Ga–Al nearest across (its joined cell's furthest atom, of Ga, moved 1.14 Å)"], "bonding": "shortest distance across 2.29 Å (P–Al, the film's atom first); contacts within 1.17 times their covalent radii and 0.7 Å of both atoms' shortest: P–Al 3.3 per nm² at 2.29–2.33 Å, P–Zn 1.7 per nm² at 2.34 Å, Ga–Se 6.6 per nm² at 2.42–2.59 Å", "structure": {"cell_A": [[5.543, 0.0, 0.0], [0.0, 10.852, 0.0], [0.0, 0.0, 51.84]], "symbols": "Se Se Zn Al Al Se Se Se Se Zn Al Al Se Se Se Se Zn Al Al Se Se Se Se Zn Al Al Se Se Se Se Zn Al Al Se Se Se Se Zn Al Al Se Se Se Se Zn Al Al Se Se P Ga Ga P P Ga Ga P P Ga Ga P P Ga Ga P P Ga Ga P P Ga Ga P P Ga Ga P P Ga Ga P P Ga Ga P P Ga Ga P P Ga Ga P P Ga Ga P P Ga Ga P P Ga Ga P", "substrate_atoms": 49, "positions_from_the_learned_potential_A": [[1.46, 1.28, 6.56], [4.11, 4.14, 6.67], [0.35, 0.46, 8.39], [5.17, 4.98, 8.49], [2.74, 2.65, 7.9], [4.13, 6.88, 9.45], [1.45, 9.42, 9.5], [1.42, 3.95, 9.57], [4.1, 1.47, 9.6], [2.76, 5.45, 10.95], [2.79, 10.84, 10.92], [0.01, 8.15, 10.93], [1.37, 1.41, 12.25], [4.23, 3.99, 12.3], [4.08, 9.42, 12.33], [1.4, 6.86, 12.39], [0.0, 0.0, 13.7], [5.54, 5.43, 13.7], [2.77, 2.71, 13.7], [4.14, 6.86, 15.01], [1.46, 9.42, 15.07], [1.31, 3.99, 15.11], [4.17, 1.43, 15.16], [2.77, 5.43, 16.47], [2.77, 0.0, 16.47], [0.0, 8.14, 16.47], [1.37, 1.43, 17.79], [4.23, 3.99, 17.84], [4.08, 9.42, 17.88], [1.4, 6.86, 17.93], [0.0, 0.0, 19.25], [0.0, 5.43, 19.25], [2.77, 2.71, 19.25], [4.14, 6.86, 20.56], [1.46, 9.42, 20.6], [1.31, 3.99, 20.65], [4.18, 1.43, 20.7], [2.75, 5.43, 22.0], [2.78, 10.84, 22.0], [0.01, 8.14, 22.01], [1.38, 1.43, 23.32], [4.24, 4.01, 23.36], [4.1, 9.43, 23.4], [1.39, 6.85, 23.47], [0.02, 0.0, 24.82], [5.4, 5.55, 24.79], [2.86, 2.65, 24.74], [1.39, 4.08, 26.12], [1.49, 9.39, 26.07], [4.14, 9.44, 45.28], [3.13, 10.5, 43.59], [5.23, 8.46, 43.59], [1.4, 9.49, 42.34], [4.18, 6.77, 42.32], [0.04, 5.43, 40.96], [2.77, 8.11, 40.96], [4.17, 9.48, 39.63], [1.4, 6.77, 39.6], [2.79, 5.41, 38.27], [0.02, 8.13, 38.27], [1.4, 9.48, 36.93], [4.18, 6.77, 36.93], [0.02, 10.84, 35.58], [2.79, 8.13, 35.58], [4.18, 9.48, 34.23], [1.4, 6.77, 34.23], [2.79, 5.41, 32.88], [0.02, 8.13, 32.88], [1.4, 9.49, 31.54], [4.18, 6.77, 31.54], [0.04, 5.43, 30.2], [2.79, 8.14, 30.19], [4.18, 9.48, 28.85], [1.41, 6.78, 28.85], [2.96, 5.58, 27.53], [5.52, 8.08, 27.47], [4.08, 6.92, 26.05], [4.14, 4.01, 45.28], [3.13, 5.08, 43.59], [5.23, 3.04, 43.59], [1.4, 4.06, 42.34], [4.18, 1.34, 42.32], [0.04, 0.0, 40.96], [2.77, 2.68, 40.96], [4.17, 4.06, 39.63], [1.4, 1.34, 39.6], [2.79, 10.84, 38.27], [0.02, 2.7, 38.27], [1.4, 4.06, 36.93], [4.18, 1.35, 36.93], [0.02, 5.41, 35.58], [2.79, 2.7, 35.58], [4.18, 4.06, 34.23], [1.4, 1.35, 34.23], [2.79, 10.84, 32.88], [0.02, 2.7, 32.88], [1.4, 4.06, 31.55], [4.17, 1.35, 31.54], [0.0, 10.83, 30.2], [2.78, 2.71, 30.21], [4.17, 4.07, 28.87], [1.4, 1.34, 28.86], [2.78, 10.83, 27.52], [5.45, 2.62, 27.58], [4.15, 1.33, 26.14]], "relaxed_positions_A": [[1.46, 1.28, 6.56], [4.11, 4.14, 6.67], [0.35, 0.46, 8.39], [5.17, 4.98, 8.49], [2.74, 2.65, 7.9], [4.13, 6.88, 9.45], [1.45, 9.42, 9.5], [1.42, 3.95, 9.57], [4.1, 1.47, 9.6], [2.76, 5.45, 10.95], [2.79, 10.84, 10.92], [0.01, 8.15, 10.93], [1.37, 1.41, 12.25], [4.23, 3.99, 12.3], [4.08, 9.42, 12.33], [1.4, 6.86, 12.39], [0.0, 0.0, 13.7], [5.54, 5.43, 13.7], [2.77, 2.71, 13.7], [4.14, 6.86, 15.01], [1.46, 9.42, 15.07], [1.31, 3.99, 15.11], [4.17, 1.43, 15.16], [2.77, 5.43, 16.47], [2.77, 0.0, 16.47], [0.0, 8.14, 16.47], [1.37, 1.43, 17.79], [4.23, 3.99, 17.84], [4.08, 9.42, 17.88], [1.4, 6.86, 17.93], [0.0, 0.0, 19.25], [0.0, 5.43, 19.25], [2.77, 2.71, 19.25], [4.14, 6.86, 20.55], [1.46, 9.41, 20.6], [1.31, 3.99, 20.65], [4.18, 1.44, 20.7], [2.75, 5.43, 22.0], [2.78, 10.84, 22.0], [0.0, 8.14, 22.01], [1.38, 1.43, 23.32], [4.24, 4.0, 23.36], [4.1, 9.42, 23.41], [1.4, 6.85, 23.47], [0.01, -0.01, 24.82], [5.4, 5.55, 24.78], [2.85, 2.65, 24.73], [1.39, 4.08, 26.12], [1.49, 9.38, 26.07], [4.14, 9.44, 45.31], [3.13, 10.51, 43.62], [5.22, 8.47, 43.62], [1.4, 9.49, 42.36], [4.18, 6.77, 42.34], [0.04, 5.43, 40.98], [2.77, 8.11, 40.99], [4.17, 9.49, 39.65], [1.4, 6.78, 39.63], [2.79, 5.42, 38.3], [0.02, 8.13, 38.3], [1.4, 9.49, 36.95], [4.18, 6.78, 36.95], [0.02, 10.85, 35.6], [2.79, 8.13, 35.6], [4.18, 9.49, 34.26], [1.4, 6.78, 34.26], [2.79, 5.42, 32.91], [0.02, 8.13, 32.91], [1.4, 9.49, 31.56], [4.18, 6.78, 31.56], [0.04, 5.43, 30.21], [2.79, 8.14, 30.21], [4.18, 9.48, 28.85], [1.41, 6.78, 28.86], [2.96, 5.59, 27.53], [5.52, 8.08, 27.47], [4.08, 6.93, 26.04], [4.14, 4.02, 45.31], [3.13, 5.08, 43.62], [5.22, 3.04, 43.62], [1.4, 4.07, 42.36], [4.18, 1.35, 42.34], [0.04, 0.01, 40.98], [2.77, 2.69, 40.99], [4.17, 4.06, 39.65], [1.4, 1.35, 39.63], [2.79, 10.85, 38.3], [0.02, 2.71, 38.3], [1.4, 4.06, 36.95], [4.18, 1.35, 36.95], [0.02, 5.42, 35.6], [2.79, 2.71, 35.6], [4.18, 4.06, 34.26], [1.4, 1.35, 34.26], [2.79, 10.85, 32.91], [0.02, 2.71, 32.91], [1.4, 4.06, 31.57], [4.17, 1.35, 31.56], [0.01, 10.83, 30.21], [2.78, 2.71, 30.22], [4.17, 4.07, 28.88], [1.4, 1.34, 28.87], [2.78, 10.83, 27.51], [5.45, 2.61, 27.58], [4.15, 1.33, 26.14]], "largest_force_eV_per_A": 0.011}, "notes_on_the_results": {"warnings": ["ZnAl₂Se₄'s bare levels, and so the dipole, are those of its partly filled plane, and may be far from a real surface's. So may the line-up, where the crystals hardly bond.", "Alone, the slab of GaP has states deep in its gap, as a face that isn't fully reconstructed does. Its bare levels, the dipole and the work may therefore be far from a real surface's, and so may the line-up where the crystals hardly bond.", "The joined cell has rearranged, moving an atom of Se in ZnAl₂Se₄ by 4.1 Å, and another search could end elsewhere.", "The crystals have begun to react or mix, and the values include that. These atoms have lost at least half of their shortest bonds to their own crystal, and are bonded to the other: 1 Se of ZnAl₂Se₄ (from Al to Ga)."]}, "run_times": ["structure search with the learned potential PET-MAD and D3 (105 atoms): 271 s on 16 vCPUs (AMD EPYC).", "r²SCAN+rVV10 potentials and edges of a bulk crystal in our DFT code, 2 runs (2 to 7 atoms): 3 to 7 s each on 16 vCPUs (AMD EPYC).", "HSE06 band edges of a bulk crystal in our DFT code, 2 runs (2 to 7 atoms): 8 to 12 s each on 16 vCPUs (AMD EPYC, Intel Xeon).", "r²SCAN+rVV10 relaxation of a slab in our DFT code, 5 runs (49 to 105 atoms): 32 to 211 s each on 16 vCPUs (AMD EPYC, Intel Xeon).", "r²SCAN+rVV10 single point of a slab in our DFT code, 5 runs (49 to 105 atoms): 20 to 90 s each on 16 vCPUs (AMD EPYC, Intel Xeon)."]}